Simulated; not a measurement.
{"formula": "Zr8C5N3", "space_group": "R-3m", "property": "plasma frequency and Fermi velocity", "method": {"name": "r²SCAN", "program": "The DFT code and BoltzTraP2 26.3.1", "known_error": "In our tests on 28 metals, its plasma frequencies missed the measured ones by 13% in the median and were mostly too high, most of all in the magnets Fe and FeSn, at 1.7 and 2.6 times the measured."}, "notes": ["BoltzTraP2 interpolated the bands from 2045 irreducible k-points. The sums over the Fermi surface are at 300 K, without spin–orbit coupling. The plasma frequency is Drude's, unscreened. All electrons are taken to have one mean free path λ, which isn't calculated. Correlations that make electrons heavier are left out."], "structure": {"cell": {"a": 6.599, "c": 16.167}, "sites": [["Zr", "6c", 0, 0, 0.2489], ["Zr", "18h", 0.1663, 0.8337, 0.0837], ["C", "3a", 0, 0, 0], ["C", "3b", 0, 0, 0.5], ["C", "9d", 0.5, 0, 0.5], ["N", "9e", 0.5, 0, 0]], "relaxed_in": "r²SCAN", "starting_structure": "a guess, made by putting other elements into another crystal's structure, and relaxing or resizing it with learned potentials"}, "values": {"plasma_frequency_eV": 5.7, "rms_fermi_velocity_1e5_m_per_s": 8.72, "resistivity_times_mean_free_path_1e-16_ohm_m2": 13.3, "lowest_plasma_frequency_eV": 5.64, "highest_plasma_frequency_eV": 5.73, "resistivity_times_mean_free_path_along_best_axis_1e-16_ohm_m2": 13.2, "resistivity_times_mean_free_path_along_worst_axis_1e-16_ohm_m2": 13.5}, "ground_state": {"method": "r²SCAN", "program": "dft", "energy_above_hull_meV_per_atom": 6, "magnetic_order": "none"}, "notes_on_the_results": {"notes": ["The plasma frequency is 5.73 eV in the ab plane and 5.64 along c, with a root mean square of 5.70.", "The resistivity times λ is 13.2 × 10⁻¹⁶ Ω m² in the ab plane and 13.5 along c, with a harmonic mean of 13.3."]}, "run_times": {"this_property": ["r²SCAN single point with band energies, 10 runs (16 atoms, 6×6×6 k-mesh): from 7 s (bands at 44 k-points) to 34 s (bands at 1,022 k-points) on 16 vCPUs (AMD EPYC), summing to 3.1 min.", "BoltzTraP2, band interpolation and Boltzmann transport, 5 runs (16 atoms, 6 bands): from 8 s (111 irreducible k-points) to 41 s (2,045 irreducible k-points) on 4 vCPUs (Intel Xeon), summing to 81 s.", "Together these used 55 vCPU-minutes."]}}